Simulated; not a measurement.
{"formula": "Ir2AuSi4", "space_group": "R-3m", "property": "plasma frequency and Fermi velocity", "method": {"name": "r²SCAN", "program": "The DFT code and BoltzTraP2 26.3.1", "known_error": "In our tests on 28 metals, its plasma frequencies missed the measured ones by 13% in the median and were mostly too high, most of all in the magnets Fe and FeSn, at 1.7 and 2.6 times the measured."}, "notes": ["BoltzTraP2 interpolated the bands from 264 irreducible k-points. The sums over the Fermi surface are at 300 K, without spin–orbit coupling. The plasma frequency is Drude's, unscreened. All electrons are taken to have one mean free path λ, which isn't calculated. Correlations that make electrons heavier are left out."], "structure": {"cell": {"a": 3.856, "c": 26.177}, "sites": [["Ir", "6c", 0, 0, 0.1025], ["Au", "3a", 0, 0, 0], ["Si", "6c", 0, 0, 0.1948], ["Si", "6c", 0, 0, 0.3945]], "relaxed_in": "r²SCAN", "starting_structure": "a guess, made by putting other elements into a known structure and scaling its cell"}, "values": {"plasma_frequency_eV": 6.14, "rms_fermi_velocity_1e5_m_per_s": 8.2, "resistivity_times_mean_free_path_1e-16_ohm_m2": 11.2, "lowest_plasma_frequency_eV": 3.87, "highest_plasma_frequency_eV": 7.0, "resistivity_times_mean_free_path_along_best_axis_1e-16_ohm_m2": 8.8, "resistivity_times_mean_free_path_along_worst_axis_1e-16_ohm_m2": 25.1}, "ground_state": {"method": "r²SCAN", "program": "dft", "energy_above_hull_meV_per_atom": 130, "magnetic_order": "none"}, "notes_on_the_results": {"notes": ["The plasma frequency is 7.00 eV in the ab plane and 3.87 along c, with a root mean square of 6.14. On their own k-mesh, these sums have 0.34 states per eV and atom at the Fermi level.", "The resistivity times λ is 8.80 × 10⁻¹⁶ Ω m² in the ab plane and 25.1 along c, with a harmonic mean of 11.2."]}, "run_times": {"this_property": ["r²SCAN single point with band energies (7 atoms, 400 k-points, bands at 80 k-points): 11 s on 4 vCPUs (AMD EPYC).", "r²SCAN single point with band energies, 2 runs (7 atoms, 400 k-points): 7 s (bands at 264 k-points) and 8 s (bands at 320 k-points) on 16 vCPUs (AMD EPYC).", "BoltzTraP2, band interpolation and Boltzmann transport, 2 runs (7 atoms, 6 bands): 14 s (264 irreducible k-points) and 16 s (80 irreducible k-points) on 4 vCPUs (AMD EPYC).", "Together these used 6.7 vCPU-minutes."]}}